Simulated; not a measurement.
{"series": "Ordered monolayers: R–NH₂ → RNH₂*; bare Al(111); 4.84 molecules per nm²", "what_changes": "the tail", "about": "These values are gathered from the members' own records, and the series may have further members that aren't given here. A pair of members is compared in the methods that have both. The methods disagree on it if two put it in opposite orders, each by more than any stated margin, and it's otherwise too close to tell if one is within that margin. Signs are counted likewise. A percentage is null where the mean size is within the margin. Agreement between methods doesn't show that they're right.", "quantities": [{"quantity": "the energy of the equation, per molecule, in eV", "methods_and_checks": ["Plane-wave PAW DFT in VASP 6.6.1, at 0 K with no vibrations. rev-vdW-DF2 relaxed the structures, and r²SCAN+rVV10, optB88-vdW and BEEF-vdW are single points on those. This slab is thin: in single points with six more planes, three layers bound 0.05 to 0.14 eV (3 to 4%) more weakly, and their changes of work function were up to 0.1 eV (8%) more negative. These calculations missed our marks against measured monolayers, as their changes of work function are off by 69 to 87%, mostly too negative, and their energies are unchecked. A second, harder search of 55 random layers found a packing over 0.1 eV lower for 3 of them, by up to 0.3 eV (16%). It moved their changes of work function, which depend strongly on the packing, by about 0.14 eV (12%) on average, and by up to 1.6 eV."], "members": [{"member": "R = butyl", "rev-vdW-DF2": -0.9, "r²SCAN+rVV10": -0.87, "optB88-vdW": -1.03, "BEEF-vdW": -0.6}, {"member": "R = phenyl", "note": "Not every molecule has a bond to the face, going by distances.", "rev-vdW-DF2": -0.8, "r²SCAN+rVV10": -0.84, "optB88-vdW": -0.95, "BEEF-vdW": -0.48}, {"member": "R = octyl", "rev-vdW-DF2": -1.21, "r²SCAN+rVV10": -1.19, "optB88-vdW": -1.47, "BEEF-vdW": -0.84}, {"member": "R = dodecyl", "rev-vdW-DF2": -1.53, "r²SCAN+rVV10": -1.52, "optB88-vdW": -1.95, "BEEF-vdW": -1.03}, {"member": "R = octadecyl", "rev-vdW-DF2": -2.03, "r²SCAN+rVV10": -2.03, "optB88-vdW": -2.65, "BEEF-vdW": -1.4}], "agreement": {"margin": 0.1, "all methods": {"on_each_member's_sign": {"agree": 5, "disagree": 0}, "on_each_pair's_order": {"agree": 9, "disagree": 0, "too_close_to_tell": 1}}, "r²SCAN+rVV10 against rev-vdW-DF2": {"on_each_member's_sign": {"agree": 5, "disagree": 0}, "on_each_pair's_order": {"agree": 9, "disagree": 0, "too_close_to_tell": 1}, "mean_difference": 0.004, "mean_absolute_difference_as_percent_of_the_mean_size": 1.5, "mean_absolute_difference_in_changes_between_members_as_percent_of_their_mean_size": 5.2}, "optB88-vdW against rev-vdW-DF2": {"on_each_member's_sign": {"agree": 5, "disagree": 0}, "on_each_pair's_order": {"agree": 9, "disagree": 0, "too_close_to_tell": 1}, "mean_difference": -0.316, "mean_absolute_difference_as_percent_of_the_mean_size": 24.4, "mean_absolute_difference_in_changes_between_members_as_percent_of_their_mean_size": 40.5}, "BEEF-vdW against rev-vdW-DF2": {"on_each_member's_sign": {"agree": 5, "disagree": 0}, "on_each_pair's_order": {"agree": 9, "disagree": 0, "too_close_to_tell": 1}, "mean_difference": 0.424, "mean_absolute_difference_as_percent_of_the_mean_size": 32.8, "mean_absolute_difference_in_changes_between_members_as_percent_of_their_mean_size": 27.2}}}, {"quantity": "the change of work function, in eV"}]}